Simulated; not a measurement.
{"formula": "Ca4Zn3F14", "space_group": "P-62m", "property": "elastic stiffness", "method": {"name": "r²SCAN, from the stresses under small strains with the atoms relaxed, at 0 K", "program": "dft", "known_error": "In our tests of r²SCAN on semiconductors and insulators without moments, the bulk modulus was typically 6% from the measured one (167 crystals), and the shear modulus 4%, mostly too high (57)."}, "notes": ["The remaining notes are on the crystal's structure and ground state.", "The gap of a halide in r²SCAN is typically 25 to 35% too narrow, by our tests."], "caution": "Some of these results are doubtful; see the notes after them.", "values": {"bulk_modulus_GPa": null, "shear_modulus_GPa": null, "young_modulus_GPa": null, "poisson_ratio": null, "elastically_stable": null, "elastic_constants_GPa": null, "density_g_per_cm3": 4.14}, "structure": {"cell": {"a": 6.436, "c": 6.964}, "sites": [["Ca", "2c", "1/3", "2/3", 0], ["Ca", "2e", 0, 0, 0.2288], ["Zn", "3g", 0.4128, 0, 0.5], ["F", "2d", "1/3", "2/3", 0.5], ["F", "3f", 0.7365, 0, 0], ["F", "3g", 0.7671, 0, 0.5], ["F", "6i", 0.3862, 0, 0.2192]], "relaxed_in": "r²SCAN", "starting_structure": "a guess, made by putting other elements into another crystal's structure, and relaxing or resizing it with learned potentials"}, "ground_state": {"method": "r²SCAN", "program": "dft", "energy_above_hull_meV_per_atom": 46, "magnetic_order": "none"}, "notes_on_the_results": {"notes": ["A strain of about 1% moves atoms by up to 0.28 Å, too far for the stresses to be taken as linear in it, so there are no reliable elastic constants. The crystal is very soft along that motion, or unstable. Atoms of the site F1, counting that element's sites in the structure's order, move furthest, one of them roughly along c, under the strain ε₁ = −0.3%, ε₂ = −0.7%, ε₄ = −0.8%, ε₅ = +1.3%, ε₆ = −0.9% (x along a and y in the plane of a and b).", "A linear fit to the stresses all the same gives, in GPa, C₁₁ = 115, C₁₂ = 83.9, C₁₃ = 68.5, C₃₃ = 139, C₄₄ = 38.8 (atoms relaxed under strains of about 1%, x along a and y in the plane of a and b). Hill's mean of those gives a bulk modulus of 90.0 GPa and a shear modulus of 26.2 GPa. These numbers may be far off, and don't count as results."]}, "run_times": {"this_property": ["r²SCAN relaxation in a fixed cell for the elastic constants, 4 runs (21 atoms, 5×5×5 k-mesh): from 14 s (5 steps) to 56 s (12 steps) on 16 vCPUs (AMD EPYC), summing to 2.3 min."]}}